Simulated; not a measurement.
{"formula": "BaZnAlF7", "space_group": "P2_1/c", "property": "dielectric response", "method": {"name": "r²SCAN perturbation theory, at 0 K", "program": "dft", "known_error": "In our tests against measurements, in r²SCAN, electronic permittivities of main-group and closed-shell compounds were typically 4% too high (65 crystals), and static ones under 20 were 4% off (85, mostly measured at room temperature)."}, "notes": ["The indices and the reflectance, at normal incidence, hold well below the gap and above the vibrations, and the polarisability is by Clausius and Mossotti's relation. A single permittivity is a mean over directions, and the single index and the reflectance follow from the mean electronic permittivity. The principal indices are listed lowest first, and the birefringence is their spread.", "Tensors have x along a and y in the plane of a and b, and a Born tensor is that of the atom at its site's listed position, with a row for each direction of the field. An element's sites are numbered in the structure's order.", "The listed frequencies are harmonic, at Γ and transverse, with each degenerate set given once. Stability away from Γ wasn't calculated.", "The remaining notes are on the crystal's structure and ground state.", "The gap of a halide in r²SCAN is typically 25 to 35% too narrow, by our tests."], "structure": {"cell": {"a": 5.306, "b": 10.672, "c": 8.968, "beta": 94.69}, "sites": [["Ba", "4e", 0.2229, 0.1681, 0.0417], ["Zn", "4e", 0.1867, 0.563, 0.1136], ["Al", "4e", 0.3091, 0.6216, 0.7367], ["F", "4e", 0.0223, 0.5263, 0.7287], ["F", "4e", 0.1175, 0.7358, 0.2086], ["F", "4e", 0.1557, 0.0952, 0.4976], ["F", "4e", 0.2894, 0.594, 0.5355], ["F", "4e", 0.3269, 0.6494, 0.9343], ["F", "4e", 0.4117, 0.2106, 0.7802], ["F", "4e", 0.4966, 0.0223, 0.2611]], "relaxed_in": "r²SCAN", "starting_structure": "a guess, made by putting other elements into another crystal's structure, and relaxing or resizing it with learned potentials"}, "values": {"static_permittivity": 8.47, "electronic_permittivity": 2.28, "ionic_permittivity": 6.2, "refractive_index": 1.51, "principal_refractive_indices": [1.497, 1.513, 1.517], "birefringence": 0.02, "reflectance_below_the_gap": 0.041, "electronic_polarisability_Å3_per_formula_unit": 9.02, "static_permittivity_tensor": [[9.23, 0, -0.5], [0, 8.23, 0], [-0.5, 0, 7.97]], "electronic_permittivity_tensor": [[2.25, 0, 0.02], [0, 2.3, 0], [0.02, 0, 2.28]], "born_charges_e": [{"site": "Ba", "mean": 2.68, "tensor": [[2.52, -0.03, 0.06], [0, 2.82, -0.04], [0.03, -0.05, 2.7]]}, {"site": "Zn", "mean": 2.26, "tensor": [[2.23, 0.05, 0.04], [-0.01, 2.28, 0.01], [0.07, -0.05, 2.28]]}, {"site": "Al", "mean": 2.9, "tensor": [[2.9, -0.07, 0.01], [-0.02, 2.95, -0.01], [0.06, -0.06, 2.86]]}, {"site": "F1", "mean": -1.12, "tensor": [[-1.2, -0.21, 0.14], [-0.21, -1.08, 0.08], [0.17, 0.12, -1.09]]}, {"site": "F2", "mean": -1.12, "tensor": [[-0.96, -0.13, -0.02], [-0.13, -1.42, -0.14], [-0.03, -0.18, -0.99]]}, {"site": "F3", "mean": -1.14, "tensor": [[-0.99, -0.11, -0.17], [-0.09, -1.49, 0.08], [-0.19, 0.06, -0.94]]}, {"site": "F4", "mean": -1.14, "tensor": [[-1.19, -0.02, -0.01], [-0.04, -1.08, -0.03], [0.01, -0.03, -1.17]]}, {"site": "F5", "mean": -1.08, "tensor": [[-0.94, -0.13, 0.22], [-0.12, -0.89, 0.1], [0.13, 0.05, -1.41]]}, {"site": "F6", "mean": -1.13, "tensor": [[-1.16, 0.2, 0.06], [0.21, -0.96, 0.17], [0.07, 0.18, -1.27]]}, {"site": "F7", "mean": -1.1, "tensor": [[-1.21, -0.25, -0.33], [-0.19, -1.11, 0], [-0.31, -0.02, -0.98]]}], "infrared_active_frequencies_cm-1": [38, 78, 81, 89, 92, 97, 107, 121, 128, 128, 133, 137, 150, 157, 171, 171, 185, 191, 196, 198, 210, 214, 217, 221, 233, 259, 261, 268, 272, 305, 309, 320, 322, 340, 341, 343, 347, 374, 376, 387, 391, 396, 405, 409, 412, 417, 425, 454, 480, 528, 542, 556, 567, 588, 603, 612, 649], "permittivity_that_each_adds": [0.01, 0.46, 0.05, 0.51, 0.93, 0.0, 0.41, 0.08, 0.48, 0.21, 0.0, 0.16, 0.28, 0.06, 0.0, 0.22, 0.2, 0.08, 0.0, 0.33, 0.0, 0.16, 0.04, 0.0, 0.23, 0.0, 0.0, 0.06, 0.0, 0.03, 0.03, 0.07, 0.06, 0.06, 0.0, 0.0, 0.03, 0.08, 0.04, 0.03, 0.06, 0.07, 0.0, 0.01, 0.06, 0.0, 0.02, 0.03, 0.01, 0.12, 0.08, 0.01, 0.09, 0.16, 0.01, 0.04, 0.02], "other_optical_frequencies_cm-1": [61, 65, 68, 87, 98, 99, 105, 109, 113, 115, 118, 133, 138, 139, 141, 154, 157, 175, 179, 182, 189, 189, 201, 202, 217, 218, 230, 242, 259, 260, 275, 279, 291, 305, 316, 325, 339, 339, 355, 360, 375, 381, 391, 392, 400, 403, 410, 414, 439, 440, 448, 472, 529, 537, 558, 571, 601, 613, 638, 639], "highest_polar_longitudinal_frequency_cm-1": 676}, "ground_state": {"method": "r²SCAN", "program": "dft", "energy_above_hull_meV_per_atom": 0, "magnetic_order": "none"}, "notes_on_the_results": {"notes": ["Of the 6.20 that the ions add to the mean permittivity, 0.93 comes from the vibration at 92 cm⁻¹ (kinetic energy 52% Ba, 28% F and 17% Zn) and 0.51 from that at 89 cm⁻¹ (64% Ba, 24% F and 11% Zn). The lowest vibration that adds 0.1 or more is at 78 cm⁻¹ (62% Ba, 20% Zn and 16% F), and adds 0.46. The polar vibrations' mean frequency, weighted by what each adds and taken over inverse squares, is 123 cm⁻¹.", "The lowest optical vibration's kinetic energy is 49% Ba, 32% F and 14% Zn, and the highest one's 54% Al and 45% F.", "The structure's symmetry forbids piezoelectricity."]}, "run_times": {"this_property": ["r²SCAN DFPT Γ-point phonons, permittivity and Born charges with their ground state (40 atoms, 24 k-points, further k-points of its own for the field's response): 69 s on 16 vCPUs (AMD EPYC)."]}}